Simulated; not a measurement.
{"series": "Pairs of Mg on a site of C with a defect on a site of C in diamond, at the charge +1", "what_changes": "the partner", "about": "These values are gathered from the members' own records, and the series may have further members that aren't given here. A pair of members is compared in the methods that have both. The methods disagree on it if two put it in opposite orders, each by more than any stated margin, and it's otherwise too close to tell if one is within that margin. Signs are counted likewise. A percentage is null where the mean size is within the margin. Agreement between methods doesn't show that they're right.", "quantities": [{"quantity": "the relaxation volume with the Fermi level tied to the conduction band's edge, in Å³", "methods_and_checks": ["Plane-wave PAW DFT, from supercells' stresses, with each method on its own lattice. Against measurements, and as a share of their mean size, HSE06 missed the volumes of 12 dopants in Si, Ge, GaAs and diamond by 20% on average, the pressure shifts of 16 levels in Si, Ge, GaAs and InP by 19%, and the traceless dipoles of 6 defects in Si and diamond by 26%, with every clear sign right. Most of those levels' shifts are largely the band's own. No other host was checked, and so no oxide or nitride."], "members": [{"member": "Al on a site of C", "HSE06": 17.5, "DD-r²SCAN": 17.6, "r²SCAN": 17.9}, {"member": "As on a site of C", "HSE06": 17.8, "DD-r²SCAN": 18.0, "r²SCAN": 18.5}, {"member": "B on a site of C", "HSE06": 11.4, "DD-r²SCAN": 11.5, "r²SCAN": 11.7}, {"member": "Ge on a site of C", "HSE06": 18.4, "DD-r²SCAN": 18.5, "r²SCAN": 18.8}, {"member": "N on a site of C", "HSE06": 10.6, "DD-r²SCAN": 10.7, "r²SCAN": 10.9}, {"member": "S on a site of C", "HSE06": 16.1, "DD-r²SCAN": 16.2, "r²SCAN": 16.6}, {"member": "Si on a site of C", "HSE06": 16.5, "DD-r²SCAN": 16.7, "r²SCAN": 16.8}, {"member": "Sn on a site of C", "HSE06": 22.9, "DD-r²SCAN": 23.1, "r²SCAN": 23.6}], "agreement": {"margin": 0.7, "all methods": {"on_each_member's_sign": {"agree": 8, "disagree": 0}, "on_each_pair's_order": {"agree": 25, "disagree": 0, "too_close_to_tell": 3}}, "DD-r²SCAN against HSE06": {"on_each_member's_sign": {"agree": 8, "disagree": 0}, "on_each_pair's_order": {"agree": 25, "disagree": 0, "too_close_to_tell": 3}, "mean_difference": 0.138, "mean_absolute_difference_as_percent_of_the_mean_size": 0.8, "mean_absolute_difference_in_changes_between_members_as_percent_of_their_mean_size": 1.2}, "r²SCAN against HSE06": {"on_each_member's_sign": {"agree": 8, "disagree": 0}, "on_each_pair's_order": {"agree": 25, "disagree": 0, "too_close_to_tell": 3}, "mean_difference": 0.45, "mean_absolute_difference_as_percent_of_the_mean_size": 2.7, "mean_absolute_difference_in_changes_between_members_as_percent_of_their_mean_size": 4.2}}}]}